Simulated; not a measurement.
{"what": "One Ar atom of 50 eV hits hydroxylated α-Al₂O₃(0001), with 15.3 bridging OH per nm², along the normal, as an ion from a plasma would", "aimed_at": "a point 0.1 Å from the highest Al atom", "series": "Other records change one of the energy, the projectile, the angle, the aim and the surface.", "method": "Born–Oppenheimer dynamics on r²SCAN forces from plane-wave PAW DFT in VASP, at a cutoff of 400 eV, with the PAW files Al_GW, O_GW_new, H_GW and Ar_GW, the Γ point, Gaussian smearing of 0.08 eV and no dipole correction. Our script moved the atoms by velocity Verlet, with a varying time step. The slab was relaxed in r²SCAN, to forces of 0.04 eV/Å, and starts at rest, with no thermal or zero-point motion. The Ar arrives as a neutral atom with 50 eV far from the surface, and stands for an ion that has been neutralised on its way in. The atoms at the slab's back are on weak springs, with friction and a mass of at least 16 daltons, so that they take up the shock as a deep solid would. Atoms over 4.7 Å to the side of the first contact have a weaker friction, which takes up what would have spread sideways, unless the projectile has touched them or they're off their sites. Spin-polarised states are tried as atoms come loose. They're also tried every 70 steps while a bond is broken. From 139 fs on, up to 32 more trials come every four steps while a recoil of B, C, N, O, S, Se, Mo or W that has been torn from its bonds has no moment, or has come back with a high spin (when a lower one is tried), and up to 20 of them every ten steps while a bond is broken and there's no spin. A torn recoil counts as loose. If a trial's state is lower, and the atom or group that gains the moment is loose, that gets the difference back as motion, having been pulled back by too high a state. Otherwise the difference is lost. Whatever comes clear of the slab is taken out of the cell, and its energy is corrected for the rest of its way by calculating it and the slab apart. The run ends 60 fs after the last atom had 1 eV or was on its way out, or at a limit of time or steps. It goes on for up to 510 fs after the hardest collision while a halogen, or a projectile heavier than He, is driven in and most of the energy is potential, since it may then rebound. If a bond has changed, an atom other than H is over 2 Å from its place, or the slab has gained or lost an atom, it's then relaxed with its back held, which is a sudden quench.", "surface": "The slab was cut from the bulk crystal, with 4 Al–O₃–Al layers, of which the lowest is held. Each outer Al was replaced by three H. Its back is bare and relaxed. The cell is Al₄₉O₈₄H₂₁, over 137 Å², and 7.5 Å thick. Here only 35 atoms count as its back, and the rest are free.", "known_errors": "This is one trajectory, and no yield or mean. The first collision changes smoothly with the aim and the energy, but what leaves and what damage stays can change wholly with a shift of a few tenths of an Å, as a real surface's vibrations would bring. The surface is undamaged, where one under a plasma is soon disordered. The electrons stay in their ground state, so an ion's neutralisation energy and any heating of the electrons are left out. Along the part of its path that lies no more than 1 Å outside the slab, Lindhard and Scharff's formula puts the projectile's loss to them at 1.7 eV (3% of its energy), which is only a rough guide for so slow an atom, and ignores the slab's gap, which should lessen it. The usual cells' sizes and frictions were tested with the learned potential NEP89 and a ZBL repulsion, on 780 impacts of Ar at 25 to 75 eV on 13 surfaces, against cells of about 800 to 1,500 atoms, which for the amorphous ones were wider but no deeper. The projectile's fate was the same in 97%, and the energy that it kept differed by a mean 0.4% of the impact's. Where either cell lost an atom off its top, both lost as many in about 70%. The counts of broken bonds differed by 28% of their mean. This sort of impact hasn't been checked against measurements.", "depths": "Depths count down from the host's top, which is the highest atom of its own elements in the slab at rest, outside any loose molecule, and are negative above that. Bonds are judged by distance.", "first_atoms_near_the_line_of_flight_in_r²SCAN": [{"atom": "H", "depth_Å": -0.85, "off_the_line_by_Å": 1.63, "bonded_to": "1 O", "its_shortest_bond_Å": 0.96, "Bader_charge_e": 0.69}, {"atom": "H", "depth_Å": -0.81, "off_the_line_by_Å": 1.67, "bonded_to": "1 O", "its_shortest_bond_Å": 0.97, "Bader_charge_e": 0.64}, {"atom": "O", "depth_Å": 0.0, "off_the_line_by_Å": 1.57, "bonded_to": "2 Al and 1 H", "its_shortest_bond_Å": 0.98, "Bader_charge_e": -1.55}, {"atom": "O", "depth_Å": 0.06, "off_the_line_by_Å": 1.53, "bonded_to": "2 Al and 1 H", "its_shortest_bond_Å": 0.96, "Bader_charge_e": -1.53}], "outcome_in_r²SCAN": "The Ar is reflected, and keeps 4.31 eV (8.6% of its energy). Nothing else leaves within 305 fs. No bond is left broken or new.", "the_trajectory_in_r²SCAN": {"fs": 305, "steps": 227, "the_projectile's_greatest_depth_Å": -0.07, "its_closest_approaches_Å": {"Al": 1.42, "H": 1.78, "O": 1.8}, "falls_to_a_lower_electronic_state": ["0.37 eV at 85 fs"], "what_came_clear": [{"what": "Ar", "through": "the top", "clear_after_fs": 175, "kinetic_energy_far_away_eV": 4.31, "degrees_from_the_normal": 8, "turned_by_degrees": 172, "cost_of_the_rest_of_its_way_when_taken_out_eV": 0.02}], "greatest_kinetic_energy_of_one_of_the_slab's_atoms_eV": {"Al": {"in_the_trajectory": 18.09, "from_a_head-on_collision_of_two_free_atoms": 48.12}, "O": {"in_the_trajectory": 4.04, "from_a_head-on_collision_of_two_free_atoms": 40.84}, "H": {"in_the_trajectory": 0.65, "from_a_head-on_collision_of_two_free_atoms": 4.8}}, "where_the_energy_is_at_the_end_eV": {"the_motion_of_all_that_left": 4.31, "the_motion_of_all_that_stayed": 9.68, "potential_energy": 10.79, "taken_up_by_friction": 25.49, "lost_in_changes_of_electronic_state": 0.37, "lost_by_the_total's_error": -0.65}, "some_steps": {"columns": ["fs", "the projectile's depth, Å", "its kinetic energy, eV", "its nearest atom, Å", "the slab's kinetic energy, eV", "the potential energy, eV"], "rows": [[0.8, -3.32, 50.04, "H 2.96", 0.0, -0.04], [5.0, -2.67, 49.95, "H 2.44", 0.0, 0.05], [9.2, -2.03, 48.99, "H 2.02", 0.01, 1.0], [13.4, -1.39, 44.42, "H 1.82", 0.27, 5.31], [18.7, -0.68, 27.91, "Al 1.62", 3.66, 18.41], [21.7, -0.38, 12.11, "Al 1.42", 11.87, 26.13], [48.5, -0.07, 0.04, "Al 2.29", 20.04, 29.55], [88.8, -0.51, 0.85, "H 1.80", 12.89, 23.6], [112.8, -1.13, 2.17, "H 2.10", 9.53, 23.08], [130.2, -1.78, 3.61, "H 2.13", 9.52, 20.65], [158.7, -3.04, 4.34, "H 2.77", 10.15, 17.59], [171.8, -3.63, 4.33, "H 3.24", 11.17, 15.79], [212.3, null, null, null, 13.01, 11.85], [293.8, null, null, null, 10.24, 10.75]]}}, "the_hardest_collision": {"about": "The step with the greatest force on the projectile, before anything had left. Its potential energy counts from the slab at rest and the projectile far away, and is a single point in each method on r²SCAN's structures.", "fs": 21.7, "depth_Å": -0.38, "nearest_atom": "Al", "distance_Å": 1.42, "r²SCAN_force_eV_per_Å": 66.7, "the_projectile's_kinetic_energy_eV": 12.11, "potential_energy_eV": {"r²SCAN": 26.13, "r²SCAN+rVV10": 25.92, "PBEsol": 25.13, "RPBE": 27.06}, "the_methods'_spread": "1.93 eV, which is 4% of the impact's energy"}, "starting_structure": {"about": "36 atoms at and beneath the first contact, relaxed in r²SCAN. All places are in Cartesian Å, with x and y from the aim, and z from the host's top. The line of flight crosses x = y = 0 at z = -0.91.", "cell": [[12.576, 0.0, 0.0], [-6.288, 10.891, 0.0], [0.0, 0.0, 21.5]], "r²SCAN_gap_on_these_k-points_eV": 5.14, "atoms": ["H 1.61 -0.25 0.85", "H -2.88 1.30 0.85", "H -1.98 -3.36 0.85", "H -0.82 -1.45 0.81", "H 2.77 1.66 0.81", "H -1.72 3.21 0.81", "H 0.26 2.11 0.02", "H 1.16 -2.56 0.02", "H -3.33 -1.00 0.02", "O -0.49 1.49 0.00", "O 0.40 -3.18 0.00", "O 4.00 -0.07 0.00", "O -1.22 -1.17 -0.02", "O 2.37 1.95 -0.02", "O -2.12 3.50 -0.02", "O 1.44 -0.51 -0.06", "O -3.05 1.04 -0.06", "O 0.55 4.15 -0.06", "O -2.15 -3.63 -0.06", "Al -0.09 -0.03 -0.91", "Al 2.62 0.46 -1.24", "Al -1.87 2.02 -1.24", "Al -0.97 -2.65 -1.24", "O 1.04 0.91 -2.16", "O 0.20 -1.49 -2.16", "O -1.46 0.42 -2.16", "O 3.03 -1.13 -2.16", "O -0.69 3.18 -2.16", "O -2.55 -2.20 -2.16", "Al 0.82 2.54 -3.02", "Al 1.72 -2.13 -3.02", "Al -2.77 -0.57 -3.02", "Al -0.07 -0.06 -3.47", "O -0.29 1.57 -4.35", "O 1.44 -0.67 -4.35", "O -1.36 -1.05 -4.35"]}, "run_times": ["r²SCAN relaxation in VASP (154 atoms): 709 s on 32 vCPUs (Intel Xeon).", "single points of a free atom or molecule in VASP, in several spin states (r²SCAN) (1 atoms): 32 s on 16 vCPUs (AMD EPYC).", "a leg of a r²SCAN trajectory in VASP, 4 runs (155 atoms): 1,550 to 7,529 s each on 32 vCPUs (AMD EPYC).", "single points in VASP (r²SCAN, r²SCAN+rVV10, PBEsol, RPBE), 2 runs (154 to 155 atoms): 244 to 307 s each on 32 vCPUs (AMD EPYC).", "single points of a free atom or molecule in VASP, in several spin states (r²SCAN, r²SCAN+rVV10, PBEsol, RPBE) (1 atoms): 54 s on 16 vCPUs (AMD EPYC).", "r²SCAN single point in VASP, with Bader's charges by critic2 (154 atoms): 115 s on 32 vCPUs (AMD EPYC)."]}